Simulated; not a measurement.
{"reaction": "Rh(EtCp)(cod) + H → Rh(cyclo[C(CHCH3)CHCHCHCH])(cod) + H2", "what": "Abstraction in the gas: H takes H from C.", "abbreviations": {"EtCp": "ethylcyclopentadienyl, C7H9", "cod": "1,5-cyclooctadiene, C8H12"}, "about": "One reaction of two uncharged molecules in the gas. The first is a precursor for atomic layer or chemical vapour deposition, a fragment of one or the product of its earlier exchanges, and the other a co-reactant, etchant, by-product or radical that it may meet. Such reactions run where doses overlap, and are only analogues of those on a surface. The reaction was listed by rule, so the same pair may react faster in another way, and its molecules may never have been made. Each is taken as a monomer, though some, such as BH3 and many of Al's, dimerise. Formulas show which atoms are joined, and no multiple bonds.", "method": {"program": "PySCF 2.15.1, in Gaussian basis sets with density fitting. Elements beyond Kr have scalar-relativistic core potentials, and lighter ones no relativity.", "search": "The learned potential OrbMol-v2 searched each molecule's shapes, conformers and spins. It sought the path from random guesses with the bonds half made, and by drawing the free molecules together, and followed each saddle down on both sides. Isomers of one complex are taken to interconvert freely.", "structures": "The lowest few forms of each molecule and the lowest path's saddles were relaxed in ωB97X-D3(BJ), in def2-TZVP with def2-SVP on C and H. So were that path's intermediates, and the reactants' complex and the deepest one where the potential binds them by over 34 kJ/mol, in one whole spin. That functional also gave the harmonic vibrations (by finite differences), the dipoles, the Mayer bond orders and the Hirshfeld charges, whose free atoms are spherical, spin-restricted Hartree–Fock ones.", "energies": "Single points on those structures in def2-TZVPD, with no counterpoise correction. ωB97M-V is the main method, and each molecule has the spin that is lowest in it. Open shells are unrestricted, and so is a singlet saddle, pair's complex or molecule with a partly filled d shell, where ωB97X-D3(BJ) finds that lower. Those states were tested for stability only in that functional, from which the others start. The d⁰ molecules of Cr, Ru and Os were tested too, unless a doubt says otherwise, but are taken as open shells only where all four functionals prefer that by 8 kJ/mol or more, since exact exchange favours it. Other singlet molecules are restricted and untested. r²SCAN has no exact exchange, and usually puts barriers too low. Spin–orbit coupling is left out, but for the levels of free O, OH and halogen atoms, which are from separate first-order PBE0 runs in our DFT code.", "thermal_terms": "Ideal gases at 1 bar, of rigid rotors with unscaled harmonic vibrations, each in one conformer. The entropy of modes under about 100 cm⁻¹ is damped by Grimme's formula. All the methods share these terms.", "rates": "Transition-state theory from the free reactants over each saddle, with Eckart's tunnelling. That is in series with their meeting, as hard spheres 5 Å across, and with the products' parting, by detailed balance with such a meeting (or for a single product, with its falling apart at kT/h). They're forward rates, in the limit of high pressure, with any complex in a steady state. An error of 10 kJ/mol changes one eightfold at 300 °C. The shared entropies' error can be tenfold too, and isn't in the spread."}, "known_errors": ["Against measurements on small molecules, ωB97M-V missed three of our five marks. Its reaction enthalpies are off by 7 kJ/mol on average (8%) in 27 cases with no transition metal, which passed, and by 20 (24%) in 14 with one, which missed. Its 16 rates of abstraction are off threefold on average, which passed. Its 12 other rates are off twentyfold, and their changes between like cases by 106%, which missed. The worst are its only two of transition metals: Ti(NMe2)4 with NH3 is ten million times too slow, for no known reason, and Fe(CO)4 with H2, which changes spin, 20,000 times too fast. Its 20 activation energies are off by 7 kJ/mol (42%), which missed. In that order CCSD(T), which lacks that Ti case, is off by 6%, 16%, elevenfold, eightfold and 21%. Four more cases have no calculated rate. Nearly all the rates are of silanes and germanes, and none is of Mo, W, Ru, Rh or Ir, nor of an exchange between centres, a silylation, an addition to an oxo or a transfer of O.", "In 47 random cases with a rate, most of them small, a separate search from other random starts gave one over ten times higher in 1 (2%), by 300,000 times, and over ten times lower in 2.", "DFT refines only the potential's lowest saddle for a stage, unless that fails. "], "molecules": {"Rh(EtCp)(cod)": {"spin": "singlet", "reacting_bonds": ["C–H 1.10 Å, order 0.93"], "charges_e": ["Rh +0.35", "C -0.07"], "dipole_D": 0.41, "symmetry_number": 1}, "H": {"spin": "doublet", "dipole_D": 0.0, "symmetry_number": 1}, "Rh(cyclo[C(CHCH3)CHCHCHCH])(cod)": {"spin": "doublet", "charges_e": ["Rh +0.35"], "dipole_D": 0.34, "symmetry_number": 1}, "H2": {"spin": "singlet", "reacting_bonds": ["H–H 0.76 Å, order 1.00"], "dipole_D": 0.0, "symmetry_number": 2}}, "reaction_enthalpy_at_298_K_kJ_mol": {"ωB97M-V": -58.7, "PW6B95-D3(BJ)": -70.2, "PBE0-D3(BJ)": -62.1, "r²SCAN-D4": -84.8, "range": "26.1 kJ/mol, 38% of their mean size", "signs": "agree"}, "of_which_zero_point_kJ_mol": -11.9, "reaction_entropy_at_298_K_J_mol_K": 28.9, "ωB97M-V_reaction_free_energy_at_1_bar_kJ_mol": {"100 °C": -69.4, "200 °C": -72.2, "300 °C": -75.2, "400 °C": -78.2}, "paths": [{"whole_spin": "doublet", "tries": 224, "path": "The lowest found. A lower one may exist.", "stages": [{"saddle_between": "the reactants' complex and the products' complex, by descents on the potential, whose saddle is like this one", "imaginary_mode_cm-1": "1367i", "enthalpy_over_the_free_reactants_at_298_K_kJ_mol": {"ωB97M-V": 16.3, "PW6B95-D3(BJ)": 5.0, "PBE0-D3(BJ)": 0.4, "r²SCAN-D4": -17.5, "range": "33.8 kJ/mol, 345% of their mean size", "signs": "differ"}, "of_which_zero_point_kJ_mol": -7.6, "entropy_at_298_K_J_mol_K": -93.3, "parting": ["C–H 1.28 Å, order 0.56"], "forming": ["H–H 1.02 Å, order 0.41"], "charge_on_the_first_reactants_atoms_e": 0.04, "spin_on_them": 0.5, "structure_Å": "Rh 0.00 0.00 0.00; C -2.33 0.57 3.06; H -2.89 1.21 3.76; H -2.71 0.76 2.04; H -2.56 -0.48 3.31; C -0.85 0.84 3.13; H -0.51 0.61 4.34; H -0.60 1.91 3.04; C 0.03 0.00 2.28; C -0.21 -1.32 1.84; H -1.09 -1.92 2.05; C 0.91 -1.74 1.03; H 1.02 -2.72 0.56; C 1.89 -0.70 1.04; H 2.86 -0.72 0.56; C 1.31 0.40 1.74; H 1.78 1.37 1.92; C -0.28 -0.73 -1.96; H 0.30 -1.65 -2.08; C -1.49 -0.84 -1.21; H -1.74 -1.84 -0.83; C -2.68 0.09 -1.36; H -3.36 -0.12 -0.51; H -3.26 -0.14 -2.27; C -2.27 1.57 -1.31; H -3.09 2.17 -0.90; H -2.10 1.96 -2.33; C -1.02 1.78 -0.47; H -1.16 2.35 0.45; C 0.29 1.80 -1.02; H 1.04 2.40 -0.49; C 0.62 1.58 -2.49; H 1.71 1.45 -2.56; H 0.37 2.47 -3.09; C -0.07 0.32 -3.04; H -1.04 0.57 -3.51; H 0.54 -0.11 -3.85; H -0.33 0.43 5.32"}], "lowest_complexes_found": [{"what": "the reactants' complex", "enthalpy_over_the_free_reactants_at_298_K_kJ_mol": {"ωB97M-V": -90.2, "PW6B95-D3(BJ)": -83.0, "PBE0-D3(BJ)": -73.3, "r²SCAN-D4": -79.0, "range": "16.9 kJ/mol, 21% of their mean size", "signs": "agree"}, "entropy_at_298_K_J_mol_K": -83.4, "parting": ["C–H 1.10 Å, order 0.94"], "forming": ["H–H 3.02 Å, order 0.00"], "other_bonds_between_the_two": ["Rh–H 1.56 Å, order 0.84"], "charge_on_the_first_reactants_atoms_e": 0.09, "spin_on_them": 1.0}]}], "rates": {"°C": [100, 200, 300, 400], "log10_rate_constant_cm3_per_molecule_and_s": {"ωB97M-V": [-13.1, -12.6, -12.3, -12.0], "PW6B95-D3(BJ)": [-11.6, -11.4, -11.3, -11.1], "PBE0-D3(BJ)": [-11.2, -11.0, -10.9, -10.8], "r²SCAN-D4": [-9.1, -9.3, -9.5, -9.6], "range": [4.0, 3.3, 2.8, 2.4]}, "ωB97M-V_log10_chance_per_collision": [-4.4, -4.0, -3.7, -3.4], "ωB97M-V_limited_at_300_°C_by": "a saddle", "ωB97M-V_tunnelling_factor_at_the_highest_saddle": [3.1, 2.0, 1.6, 1.4]}, "run_times": ["search over shapes, conformers and spins, with the learned potential OrbMol-v2, 2 runs (36 to 37 atoms): 287 to 355 s each on 16 vCPUs (AMD EPYC).", "ωB97X-D3(BJ) relaxations and vibrations, and single points in four functionals, in PySCF, 2 runs (36 to 37 atoms): 8,662 to 8,921 s each on 16 vCPUs (AMD EPYC, Intel Xeon).", "ωB97X-D3(BJ) relaxations and vibrations, and single points in four functionals, in PySCF, 2 runs (1 to 2 atoms): 3 to 8 s each on 4 vCPUs (AMD EPYC).", "search over shapes, conformers and spins, with the learned potential OrbMol-v2 (2 atoms): 12 s on 4 vCPUs (Intel Xeon).", "search for a reaction's path, with the learned potential OrbMol-v2, 2 runs (38 atoms): 2,234 to 2,748 s each on 16 vCPUs (AMD EPYC).", "ωB97X-D3(BJ) saddle search and vibrations, and single points in four functionals, in PySCF (38 atoms): 12,850 s on 16 vCPUs (AMD EPYC).", "ωB97X-D3(BJ) relaxation of a complex, its vibrations, and single points in four functionals, in PySCF (38 atoms): 12,703 s on 16 vCPUs (AMD EPYC)."]}